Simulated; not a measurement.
{"reaction": "ScCl3 + CH3OH → Sc(CH3O)Cl2 + HCl", "what": "Protolysis in the gas: the CH3O of CH3OH takes the place of Cl on Sc, and that leaves with its H.", "about": "One reaction of two uncharged molecules in the gas. The first is a precursor for atomic layer or chemical vapour deposition, a fragment of one or the product of its earlier exchanges, and the other a co-reactant, etchant, by-product or radical that it may meet. Such reactions run where doses overlap, and are only analogues of those on a surface. The reaction was listed by rule, so the same pair may react faster in another way, and its molecules may never have been made. Each is taken as a monomer, though some, such as BH3 and many of Al's, dimerise. Formulas show which atoms are joined, and no multiple bonds.", "method": {"program": "PySCF 2.15.1, in Gaussian basis sets with density fitting. Elements beyond Kr have scalar-relativistic core potentials, and lighter ones no relativity.", "search": "The learned potential OrbMol-v2 searched each molecule's shapes, conformers and spins. It sought the path from random guesses with the bonds half made, and by drawing the free molecules together, and followed each saddle down on both sides. Isomers of one complex are taken to interconvert freely.", "structures": "The lowest few forms of each molecule and the lowest path's saddles were relaxed in ωB97X-D3(BJ), in def2-TZVP with def2-SVP on C and H. So were that path's intermediates, and the reactants' complex and the deepest one where the potential binds them by over 34 kJ/mol, in one whole spin. That functional also gave the harmonic vibrations (by finite differences), the dipoles, the Mayer bond orders and the Hirshfeld charges, whose free atoms are spherical, spin-restricted Hartree–Fock ones.", "energies": "Single points on those structures in def2-TZVPD, with no counterpoise correction. ωB97M-V is the main method, and each molecule has the spin that is lowest in it. Open shells are unrestricted, and so is a singlet saddle, pair's complex or molecule with a partly filled d shell, where ωB97X-D3(BJ) finds that lower. Those states were tested for stability only in that functional, from which the others start. The d⁰ molecules of Cr, Ru and Os were tested too, unless a doubt says otherwise, but are taken as open shells only where all four functionals prefer that by 8 kJ/mol or more, since exact exchange favours it. Other singlet molecules are restricted and untested. r²SCAN has no exact exchange, and usually puts barriers too low. Spin–orbit coupling is left out, but for the levels of free O, OH and halogen atoms, which are from separate first-order PBE0 runs in our DFT code.", "CCSD(T)": "On restricted Hartree–Fock orbitals with a frozen core, in def2-TZVPP, plus MP2's change on going to def2-QZVPP. It isn't extrapolated to a complete basis. Transition metals' outer s and p shells, and the d shells of Ga to Br and In to I, are correlated in these valence bases with no counterpoise correction, which overbinds their saddles and complexes (by up to 26 kJ/mol, or 39%, in a few tests in MP2).", "thermal_terms": "Ideal gases at 1 bar, of rigid rotors with unscaled harmonic vibrations, each in one conformer. The entropy of modes under about 100 cm⁻¹ is damped by Grimme's formula. All the methods share these terms.", "rates": "Transition-state theory from the free reactants over each saddle, with Eckart's tunnelling. That is in series with their meeting, as hard spheres 5 Å across, and with the products' parting, by detailed balance with such a meeting (or for a single product, with its falling apart at kT/h). They're forward rates, in the limit of high pressure, with any complex in a steady state. An error of 10 kJ/mol changes one eightfold at 300 °C. The shared entropies' error can be tenfold too, and isn't in the spread."}, "known_errors": ["Against measurements on small molecules, ωB97M-V missed three of our five marks. Its reaction enthalpies are off by 7 kJ/mol on average (8%) in 27 cases with no transition metal, which passed, and by 20 (24%) in 14 with one, which missed. Its 16 rates of abstraction are off threefold on average, which passed. Its 12 other rates are off twentyfold, and their changes between like cases by 106%, which missed. The worst are its only two of transition metals: Ti(NMe2)4 with NH3 is ten million times too slow, for no known reason, and Fe(CO)4 with H2, which changes spin, 20,000 times too fast. Its 20 activation energies are off by 7 kJ/mol (42%), which missed. In that order CCSD(T), which lacks that Ti case, is off by 6%, 16%, elevenfold, eightfold and 21%. Four more cases have no calculated rate. Nearly all the rates are of silanes and germanes, and none is of Mo, W, Ru, Rh or Ir, nor of an exchange between centres, a silylation, an addition to an oxo or a transfer of O.", "In 47 random cases with a rate, most of them small, a separate search from other random starts gave one over ten times higher in 1 (2%), by 300,000 times, and over ten times lower in 2.", "DFT refines only the potential's lowest saddle for a stage, unless that fails. "], "molecules": {"ScCl3": {"spin": "singlet", "reacting_bonds": ["Sc–Cl 2.27 Å, order 1.09"], "charges_e": ["Sc +0.70"], "dipole_D": 0.01, "symmetry_number": 6}, "CH3OH": {"spin": "singlet", "reacting_bonds": ["H–O 0.96 Å, order 0.98"], "dipole_D": 1.78, "symmetry_number": 1}, "Sc(CH3O)Cl2": {"spin": "singlet", "reacting_bonds": ["Sc–O 1.82 Å, order 1.03"], "charges_e": ["Sc +0.74"], "dipole_D": 3.62, "symmetry_number": 2}, "HCl": {"spin": "singlet", "reacting_bonds": ["H–Cl 1.28 Å, order 0.99"], "dipole_D": 1.26, "symmetry_number": 1}}, "reaction_enthalpy_at_298_K_kJ_mol": {"ωB97M-V": 9.0, "PW6B95-D3(BJ)": 10.8, "PBE0-D3(BJ)": 13.1, "r²SCAN-D4": 10.8, "CCSD(T)": 7.6, "range": "5.5 kJ/mol, 54% of their mean size", "signs": "agree"}, "of_which_zero_point_kJ_mol": -11.1, "reaction_entropy_at_298_K_J_mol_K": -2.1, "ωB97M-V_reaction_free_energy_at_1_bar_kJ_mol": {"100 °C": 10.3, "200 °C": 11.1, "300 °C": 11.8, "400 °C": 12.5}, "paths": [{"whole_spin": "singlet", "tries": 64, "path": "The lowest found. A lower one may exist.", "stages": [{"no_barrier": "On the potential the free products can fall together into the reactants' complex with no barrier. ωB97X-D3(BJ) single points at 22 places on that approach, from +1 to -176 kJ/mol over those molecules in their lowest spins, show none over 4 kJ/mol, though one between two of them wouldn't show, and that functional and basis tend to bind more than ωB97M-V does."}], "lowest_complexes_found": [{"what": "the reactants' complex", "enthalpy_over_the_free_reactants_at_298_K_kJ_mol": {"ωB97M-V": -137.5, "PW6B95-D3(BJ)": -131.2, "PBE0-D3(BJ)": -133.0, "r²SCAN-D4": -135.3, "range": "6.3 kJ/mol, 5% of their mean size", "signs": "agree"}, "entropy_at_298_K_J_mol_K": -134.5, "parting": ["Sc–Cl 2.30 Å, order 1.02", "H–O 0.97 Å, order 0.94"], "forming": ["Sc–O 2.14 Å, order 0.34", "H–Cl 3.19 Å, order 0.00"], "charge_on_the_first_reactants_atoms_e": -0.32}]}], "rates": {"no_saddle": "The methods enter only by the reaction's free energy, so their agreement says nothing of the rate's error.", "°C": [100, 200, 300, 400], "log10_rate_constant_cm3_per_molecule_and_s": {"ωB97M-V": [-10.8, -10.6, -10.4, -10.3], "PW6B95-D3(BJ)": [-11.1, -10.8, -10.6, -10.4], "PBE0-D3(BJ)": [-11.4, -11.0, -10.8, -10.6], "r²SCAN-D4": [-11.1, -10.8, -10.6, -10.4], "CCSD(T)": [-10.7, -10.4, -10.3, -10.2], "range": [0.7, 0.6, 0.5, 0.4]}, "ωB97M-V_log10_chance_per_collision": [-1.5, -1.3, -1.1, -1.0], "ωB97M-V_limited_at_300_°C_by": "the products' parting, so this is only a ceiling, and the need to line up can make the real rate far lower"}, "doubts": ["Some of these results are doubtful; see the notes after them."], "notes_on_the_results": {"doubts": ["At 100 °C and 1 bar a complex's free energy in ωB97M-V is 87 kJ/mol under both the free reactants' and the products'. So once collisions have cooled it the pair can be held there, and the products may come far more slowly than this rate, which counts only free reactants."]}, "run_times": ["search over shapes, conformers and spins, with the learned potential OrbMol-v2, 4 runs (2 to 8 atoms): 10 to 15 s each on 4 vCPUs (AMD EPYC).", "ωB97X-D3(BJ) relaxations and vibrations, and single points in four functionals, in PySCF, 2 runs (4 to 8 atoms): 77 to 179 s each on 8 vCPUs (AMD EPYC).", "ωB97X-D3(BJ) relaxations and vibrations, and single points in four functionals, in PySCF, 2 runs (2 to 6 atoms): 8 to 31 s each on 4 vCPUs (AMD EPYC).", "search for a reaction's path, with the learned potential OrbMol-v2 (10 atoms): 123 s on 16 vCPUs (Intel Xeon).", "ωB97X-D3(BJ) single points along a path, in PySCF (10 atoms): 270 s on 8 vCPUs (AMD EPYC).", "ωB97X-D3(BJ) relaxation of a complex, its vibrations, and single points in four functionals, in PySCF (10 atoms): 409 s on 8 vCPUs (AMD EPYC).", "CCSD(T) in a triple-zeta basis, and MP2 in that and a quadruple-zeta one, in PySCF, 2 runs (4 to 8 atoms): 182 to 530 s each on 8 vCPUs (AMD EPYC, Intel Xeon).", "CCSD(T) in a triple-zeta basis, and MP2 in that and a quadruple-zeta one, in PySCF, 2 runs (2 to 6 atoms): 4 to 21 s each on 4 vCPUs (AMD EPYC)."]}